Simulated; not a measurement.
{"reaction": "Ta(CH3)3Cl2 + AlH3 → TaH(CH3)3Cl + AlH2Cl", "what": "Exchange of ligands in the gas: Cl on Ta changes places with H on the Al of AlH3.", "about": "One reaction of two uncharged molecules in the gas. The first is a precursor for atomic layer or chemical vapour deposition, a fragment of one or the product of its earlier exchanges, and the other a co-reactant, etchant, by-product or radical that it may meet. Such reactions run where doses overlap, and are only analogues of those on a surface. The reaction was listed by rule, so the same pair may react faster in another way, and its molecules may never have been made. Each is taken as a monomer, though some, such as BH3 and many of Al's, dimerise. Formulas show which atoms are joined, and no multiple bonds.", "method": {"program": "PySCF 2.15.1, in Gaussian basis sets with density fitting. Elements beyond Kr have scalar-relativistic core potentials, and lighter ones no relativity.", "search": "The learned potential OrbMol-v2 searched each molecule's shapes, conformers and spins. It sought the path from random guesses with the bonds half made, and by drawing the free molecules together, and followed each saddle down on both sides. Isomers of one complex are taken to interconvert freely.", "structures": "The lowest few forms of each molecule and the lowest path's saddles were relaxed in ωB97X-D3(BJ), in def2-TZVP with def2-SVP on C and H. So were that path's intermediates, and the reactants' complex and the deepest one where the potential binds them by over 34 kJ/mol, in one whole spin. That functional also gave the harmonic vibrations (by finite differences), the dipoles, the Mayer bond orders and the Hirshfeld charges, whose free atoms are spherical, spin-restricted Hartree–Fock ones.", "energies": "Single points on those structures in def2-TZVPD, with no counterpoise correction. ωB97M-V is the main method, and each molecule has the spin that is lowest in it. Open shells are unrestricted, and so is a singlet saddle, pair's complex or molecule with a partly filled d shell, where ωB97X-D3(BJ) finds that lower. Those states were tested for stability only in that functional, from which the others start. The d⁰ molecules of Cr, Ru and Os were tested too, unless a doubt says otherwise, but are taken as open shells only where all four functionals prefer that by 8 kJ/mol or more, since exact exchange favours it. Other singlet molecules are restricted and untested. r²SCAN has no exact exchange, and usually puts barriers too low. Spin–orbit coupling is left out, but for the levels of free O, OH and halogen atoms, which are from separate first-order PBE0 runs in our DFT code.", "CCSD(T)": "On restricted Hartree–Fock orbitals with a frozen core, in def2-TZVPP, plus MP2's change on going to def2-QZVPP. It isn't extrapolated to a complete basis. Transition metals' outer s and p shells, and the d shells of Ga to Br and In to I, are correlated in these valence bases with no counterpoise correction, which overbinds their saddles and complexes (by up to 26 kJ/mol, or 39%, in a few tests in MP2).", "thermal_terms": "Ideal gases at 1 bar, of rigid rotors with unscaled harmonic vibrations, each in one conformer. The entropy of modes under about 100 cm⁻¹ is damped by Grimme's formula. All the methods share these terms.", "rates": "Transition-state theory from the free reactants over each saddle, with Eckart's tunnelling. That is in series with their meeting, as hard spheres 5 Å across, and with the products' parting, by detailed balance with such a meeting (or for a single product, with its falling apart at kT/h). They're forward rates, in the limit of high pressure, with any complex in a steady state. An error of 10 kJ/mol changes one eightfold at 300 °C. The shared entropies' error can be tenfold too, and isn't in the spread."}, "known_errors": ["Against measurements on small molecules, ωB97M-V missed three of our five marks. Its reaction enthalpies are off by 7 kJ/mol on average (8%) in 27 cases with no transition metal, which passed, and by 20 (24%) in 14 with one, which missed. Its 16 rates of abstraction are off threefold on average, which passed. Its 12 other rates are off twentyfold, and their changes between like cases by 106%, which missed. The worst are its only two of transition metals: Ti(NMe2)4 with NH3 is ten million times too slow, for no known reason, and Fe(CO)4 with H2, which changes spin, 20,000 times too fast. Its 20 activation energies are off by 7 kJ/mol (42%), which missed. In that order CCSD(T), which lacks that Ti case, is off by 6%, 16%, elevenfold, eightfold and 21%. Four more cases have no calculated rate. Nearly all the rates are of silanes and germanes, and none is of Mo, W, Ru, Rh or Ir, nor of an exchange between centres, a silylation, an addition to an oxo or a transfer of O.", "In 47 random cases with a rate, most of them small, a separate search from other random starts gave one over ten times higher in 1 (2%), by 300,000 times, and over ten times lower in 2.", "DFT refines only the potential's lowest saddle for a stage, unless that fails. "], "molecules": {"Ta(CH3)3Cl2": {"spin": "singlet", "reacting_bonds": ["Ta–Cl 2.33 Å, order 1.11"], "charges_e": ["Ta +0.68"], "dipole_D": 0.05, "symmetry_number": 6}, "AlH3": {"spin": "singlet", "reacting_bonds": ["Al–H 1.59 Å, order 0.95"], "charges_e": ["Al +0.49"], "dipole_D": 0.0, "symmetry_number": 6}, "TaH(CH3)3Cl": {"spin": "singlet", "reacting_bonds": ["Ta–H 1.75 Å, order 0.96"], "charges_e": ["Ta +0.65"], "dipole_D": 1.07, "symmetry_number": 1}, "AlH2Cl": {"spin": "singlet", "reacting_bonds": ["Al–Cl 2.10 Å, order 1.18"], "charges_e": ["Al +0.52"], "dipole_D": 1.3, "symmetry_number": 2}}, "reaction_enthalpy_at_298_K_kJ_mol": {"ωB97M-V": 15.9, "PW6B95-D3(BJ)": 21.0, "PBE0-D3(BJ)": 18.3, "r²SCAN-D4": 20.5, "CCSD(T)": 20.1, "range": "5.1 kJ/mol, 27% of their mean size", "signs": "agree"}, "of_which_zero_point_kJ_mol": 5.2, "reaction_entropy_at_298_K_J_mol_K": 20.8, "ωB97M-V_reaction_free_energy_at_1_bar_kJ_mol": {"100 °C": 7.3, "200 °C": 3.9, "300 °C": 0.4, "400 °C": -3.3}, "paths": [{"whole_spin": "singlet", "tries": 64, "path": "The lowest found. A lower one may exist.", "stages": [{"no_barrier": "On the potential the free reactants can fall together into an intermediate with both the old and the new bonds with no barrier. ωB97X-D3(BJ) single points at 23 places on that approach, from +26 to -121 kJ/mol over those molecules in their lowest spins, show none over 4 kJ/mol, though one between two of them wouldn't show, and that functional and basis tend to bind more than ωB97M-V does."}, {"no_barrier": "On the potential the free products can fall together into an intermediate with both the old and the new bonds with no barrier. ωB97X-D3(BJ) single points at 24 places on that approach, from +4 to -147 kJ/mol over those molecules in their lowest spins, show none over 4 kJ/mol, though one between two of them wouldn't show, and that functional and basis tend to bind more than ωB97M-V does."}], "lowest_complexes_found": [{"what": "the products' complex", "enthalpy_over_the_free_reactants_at_298_K_kJ_mol": {"ωB97M-V": -109.2, "PW6B95-D3(BJ)": -117.1, "PBE0-D3(BJ)": -119.3, "r²SCAN-D4": -113.1, "range": "10.1 kJ/mol, 9% of their mean size", "signs": "agree"}, "entropy_at_298_K_J_mol_K": -156.4, "parting": ["Ta–Cl 3.94 Å, order 0.04", "Al–H 1.68 Å, order 0.44"], "forming": ["Ta–H 1.91 Å, order 0.48", "Al–Cl 2.11 Å, order 1.12"], "other_bonds_between_the_two": ["Ta–Al 2.79 Å, order 0.44", "Ta–H 1.93 Å, order 0.46"], "charge_on_the_first_reactants_atoms_e": -0.08}, {"what": "an intermediate with both the old and the new bonds", "enthalpy_over_the_free_reactants_at_298_K_kJ_mol": {"ωB97M-V": -88.3, "PW6B95-D3(BJ)": -93.2, "PBE0-D3(BJ)": -92.5, "r²SCAN-D4": -88.5, "range": "4.9 kJ/mol, 5% of their mean size", "signs": "agree"}, "entropy_at_298_K_J_mol_K": -157.2, "parting": ["Ta–Cl 2.62 Å, order 0.47", "Al–H 1.68 Å, order 0.42"], "forming": ["Ta–H 1.90 Å, order 0.48", "Al–Cl 2.23 Å, order 0.73"], "other_bonds_between_the_two": ["Ta–Al 3.09 Å, order 0.23"], "charge_on_the_first_reactants_atoms_e": 0.07}, {"what": "the reactants' complex", "enthalpy_over_the_free_reactants_at_298_K_kJ_mol": {"ωB97M-V": -69.5, "PW6B95-D3(BJ)": -77.4, "PBE0-D3(BJ)": -75.7, "r²SCAN-D4": -71.3, "range": "7.9 kJ/mol, 11% of their mean size", "signs": "agree"}, "entropy_at_298_K_J_mol_K": -159.4, "parting": ["Ta–Cl 2.33 Å, order 1.16", "Al–H 1.68 Å, order 0.40"], "forming": ["Ta–H 1.90 Å, order 0.50", "Al–Cl 3.38 Å, order 0.00"], "other_bonds_between_the_two": ["Ta–Al 2.84 Å, order 0.34", "C–Al 2.10 Å, order 0.60"], "charge_on_the_first_reactants_atoms_e": 0.09}]}], "rates": {"no_saddle": "The methods enter only by the reaction's free energy, so their agreement says nothing of the rate's error.", "°C": [100, 200, 300, 400], "log10_rate_constant_cm3_per_molecule_and_s": {"ωB97M-V": [-10.6, -10.0, -9.7, -9.5], "PW6B95-D3(BJ)": [-11.2, -10.5, -10.0, -9.7], "PBE0-D3(BJ)": [-10.9, -10.2, -9.8, -9.6], "r²SCAN-D4": [-11.2, -10.4, -10.0, -9.7], "CCSD(T)": [-11.1, -10.4, -9.9, -9.7], "range": [0.6, 0.5, 0.3, 0.2]}, "ωB97M-V_log10_chance_per_collision": [-1.2, -0.7, -0.4, -0.2], "ωB97M-V_limited_at_300_°C_by": "the products' parting, so this is only a ceiling, and the need to line up can make the real rate far lower"}, "run_times": ["search over shapes, conformers and spins, with the learned potential OrbMol-v2, 4 runs (4 to 15 atoms): 13 to 43 s each on 4 vCPUs (AMD EPYC, Intel Xeon).", "ωB97X-D3(BJ) relaxations and vibrations, and single points in four functionals, in PySCF, 2 runs (15 atoms): 333 to 556 s each on 8 vCPUs (AMD EPYC).", "ωB97X-D3(BJ) relaxations and vibrations, and single points in four functionals, in PySCF, 2 runs (4 atoms): 15 to 25 s each on 4 vCPUs (AMD EPYC).", "search for a reaction's path, with the learned potential OrbMol-v2 (19 atoms): 633 s on 16 vCPUs (AMD EPYC).", "ωB97X-D3(BJ) single points along a path, in PySCF, 2 runs (19 atoms): 371 to 434 s each on 8 vCPUs (Intel Xeon).", "ωB97X-D3(BJ) relaxation of a complex, its vibrations, and single points in four functionals, in PySCF, 3 runs (19 atoms): 1,143 to 1,436 s each on 8 vCPUs (AMD EPYC).", "CCSD(T) in a triple-zeta basis, and MP2 in that and a quadruple-zeta one, in PySCF, 2 runs (15 atoms): 1,866 to 2,307 s each on 16 vCPUs (AMD EPYC, Intel Xeon).", "CCSD(T) in a triple-zeta basis, and MP2 in that and a quadruple-zeta one, in PySCF, 2 runs (4 atoms): 7 to 17 s each on 4 vCPUs (AMD EPYC)."]}